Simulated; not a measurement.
{"material": "amorphous Si₄₉Ta₃₃Sc₁₈ oxide", "family": "silicate, aluminate and oxynitride glasses", "design": {"Al": 0, "Mg": 0, "Sr": 0, "La": 0, "Y": 0, "Sc": 18, "Ta": 33, "Ti": 0, "nitrogen": 0}, "nominal_atomic_percent": {"Si": 15.94, "Ta": 10.73, "Sc": 5.85, "O": 67.48}, "method": "One small cell of this glass, which a learned potential quenched from the melt. r²SCAN in the DFT code relaxed the atoms without spin, in a cell whose volume the potential had set, and HSE06 was run on the result. A gap lies between a cell's highest filled and lowest empty levels at Γ, so tail and defect states count. The formation energy is from the elements' crystals and O₂ and N₂ molecules, with no correction. The quench is many orders of magnitude faster than any real melt's, and the glass has no hydrogen or pores, so a deposited film may be denser or lighter. This composition may crystallise or unmix when it is really melted.", "check_against_measurements": "None of these values has been checked against measurements.", "atoms_in_the_cell": {"O": 56, "Sc": 5, "Si": 13, "Ta": 9}, "shows_crystalline_order": false, "formation_energy_ev_per_atom": -3.041, "r2scan_gap_ev": 3.908, "hse06_gap_ev": 5.029, "relaxation": {"converged": true, "steps": 8, "energy_change_ev": -0.277, "largest_force_left_ev_per_angstrom": 0.049}, "structure_from_the_learned_potential": {"cubic_cell_side_angstrom": 10.739, "positions_angstrom": {"O": [[3.924, 0.51, 4.613], [1.325, 3.189, 7.427], [10.614, 9.156, 4.76], [1.636, 1.743, 5.236], [3.201, 5.405, 6.596], [1.253, 7.487, 3.146], [7.582, 5.927, 9.028], [5.946, 5.211, 0.379], [8.356, 9.981, 6.116], [9.67, 4.848, 6.911], [9.657, 7.938, 2.099], [0.524, 7.023, 5.719], [0.276, 10.295, 2.008], [10.03, 4.957, 2.842], [10.524, 8.905, 10.433], [1.635, 2.386, 1.465], [6.391, 1.854, 0.727], [4.512, 7.56, 1.616], [7.486, 2.18, 7.15], [4.274, 3.898, 8.407], [8.395, 3.715, 4.437], [7.564, 7.435, 6.781], [4.091, 8.678, 9.914], [2.595, 8.772, 5.056], [9.018, 1.513, 0.613], [3.576, 1.526, 6.972], [4.84, 10.212, 1.043], [9.937, 2.315, 6.066], [3.839, 2.434, 0.019], [1.922, 4.128, 10.296], [5.418, 8.348, 4.836], [5.866, 10.558, 6.439], [6.209, 0.432, 9.112], [1.998, 5.012, 4.422], [0.619, 0.61, 7.473], [1.72, 9.266, 8.789], [10.186, 2.265, 2.87], [2.431, 9.109, 1.151], [7.914, 3.668, 10.205], [8.566, 7.141, 4.479], [5.325, 6.385, 7.743], [3.9, 9.21, 7.393], [8.444, 5.998, 0.731], [10.11, 8.614, 7.646], [7.971, 3.454, 2.033], [3.181, 4.536, 1.813], [7.015, 4.998, 6.436], [6.833, 6.257, 2.916], [0.505, 0.756, 10.194], [3.866, 3.219, 4.974], [4.678, 5.602, 4.275], [8.828, 10.67, 8.662], [1.308, 6.507, 0.611], [3.179, 6.16, 9.239], [0.702, 5.896, 8.729], [3.513, 0.403, 9.323]], "Sc": [[6.453, 6.682, 4.883], [2.956, 2.448, 8.564], [1.433, 5.537, 2.623], [0.865, 5.36, 6.889], [4.997, 5.747, 2.026]], "Si": [[3.269, 1.766, 5.421], [9.207, 3.489, 3.069], [7.407, 5.215, 10.475], [1.735, 5.755, 9.921], [6.938, 6.183, 7.6], [2.723, 3.357, 0.776], [0.684, 1.938, 6.553], [4.046, 5.435, 8.058], [3.485, 4.802, 5.038], [7.824, 2.581, 0.662], [1.168, 8.143, 4.687], [3.982, 8.811, 0.798], [3.278, 9.569, 8.818]], "Ta": [[10.694, 10.101, 8.828], [0.62, 8.503, 1.282], [8.698, 6.448, 2.58], [8.511, 3.587, 6.307], [7.35, 0.329, 7.465], [5.081, 0.855, 10.535], [4.326, 9.619, 5.595], [9.307, 8.375, 5.978], [0.086, 1.228, 1.258]]}}, "structure_relaxed_by_dft": {"cubic_cell_side_angstrom": 10.739, "positions_angstrom": {"O": [[3.943, 0.495, 4.594], [1.346, 3.197, 7.348], [10.606, 9.125, 4.812], [1.624, 1.718, 5.176], [3.176, 5.391, 6.597], [1.214, 7.488, 3.164], [7.562, 5.89, 9.03], [5.902, 5.205, 0.374], [8.32, 10.02, 6.14], [9.658, 4.796, 6.961], [9.573, 8.01, 2.03], [0.593, 6.968, 5.763], [0.273, 10.311, 2.009], [10.036, 5.05, 2.805], [10.54, 8.915, 10.415], [1.735, 2.322, 1.444], [6.442, 1.793, 0.794], [4.427, 7.538, 1.624], [7.471, 2.189, 7.167], [4.246, 3.856, 8.379], [8.46, 3.826, 4.42], [7.538, 7.425, 6.796], [4.107, 8.644, 9.905], [2.585, 8.788, 5.06], [9.074, 1.546, 0.631], [3.489, 1.425, 6.954], [4.798, 10.202, 1.056], [9.916, 2.302, 6.042], [3.909, 2.45, 0.029], [1.928, 4.1, 10.301], [5.426, 8.384, 4.841], [5.844, 10.587, 6.485], [6.238, 0.405, 9.185], [2.045, 4.987, 4.377], [0.621, 0.649, 7.462], [1.747, 9.322, 8.764], [10.282, 2.378, 2.837], [2.391, 9.092, 1.068], [7.861, 3.644, 10.219], [8.563, 7.152, 4.469], [5.311, 6.339, 7.761], [3.929, 9.14, 7.392], [8.386, 5.959, 0.765], [10.096, 8.638, 7.632], [8.008, 3.474, 2.038], [3.196, 4.547, 1.796], [7.024, 4.979, 6.447], [6.803, 6.342, 2.885], [0.517, 0.753, 10.206], [3.864, 3.198, 5.023], [4.71, 5.576, 4.303], [8.865, 10.727, 8.625], [1.306, 6.513, 0.614], [3.154, 6.119, 9.239], [0.654, 5.864, 8.775], [3.569, 0.386, 9.347]], "Sc": [[6.455, 6.701, 4.871], [2.939, 2.406, 8.518], [1.442, 5.553, 2.637], [0.854, 5.337, 6.93], [5.01, 5.75, 2.023]], "Si": [[3.25, 1.735, 5.397], [9.263, 3.561, 3.046], [7.374, 5.196, 10.481], [1.717, 5.731, 9.937], [6.921, 6.163, 7.602], [2.772, 3.36, 0.765], [0.685, 1.948, 6.491], [4.023, 5.402, 8.059], [3.505, 4.783, 5.051], [7.849, 2.577, 0.691], [1.159, 8.104, 4.735], [3.953, 8.785, 0.775], [3.316, 9.559, 8.813]], "Ta": [[10.714, 10.135, 8.786], [0.591, 8.528, 1.26], [8.683, 6.521, 2.576], [8.51, 3.594, 6.278], [7.309, 0.374, 7.52], [5.095, 0.856, 10.589], [4.319, 9.624, 5.614], [9.251, 8.444, 5.997], [0.136, 1.249, 1.246]]}}, "run_times": ["a learned potential's quench at 7 K/ps in LAMMPS, 4 melts to a run, 4 runs (396 to 400 atoms): 2,416 to 2,494 s each on 4 vCPUs (Intel Xeon).", "a learned potential's quench of 6 small cells in LAMMPS (83 atoms): 273 s on 4 vCPUs (AMD EPYC).", "r²SCAN relaxation, 6 runs (77 to 83 atoms): 33 to 116 s each on 16 vCPUs (AMD EPYC, Intel Xeon).", "r²SCAN single point, 6 runs (77 to 83 atoms): 7 to 15 s each on 16 vCPUs (AMD EPYC).", "HSE06 single point, 6 runs (77 to 83 atoms): 14 to 21 s each on 16 vCPUs (AMD EPYC)."]}